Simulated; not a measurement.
{"film": "amorphous In–W oxide (In:W = 14:1)", "defect": "one H in an oxygen vacancy", "series": "Single H atoms in oxygen vacancies in amorphous In–W oxide (In:W = 14:1), from site to site", "method": "Plane-wave PAW DFT in our DFT code, at the one k-point (¼, ¼, ¼) and at the film's own fixed lattice. r²SCAN found the structures, with the middle of a smooth cutoff at 330 eV in the searches and then at 540 eV. HSE06, DD-PBE0 and HISS are single points at those structures, at 510 eV. DD-PBE0 has 1/ε∞ = 0.24 of exact exchange, by the film's calculated ε∞, and HISS is a double range-separated hybrid. An even number of electrons was relaxed without spin, and then tested for a lower magnetic state in r²SCAN, but in the hybrids' single points only at saddles with a narrow gap, and where W has about a fifth or more of r²SCAN's highest filled level. \"HSE06, relaxed\" is no single point, but has each structure converged again in HSE06. At each charge DFT relaxed starting structures about the site, and for a full shell that stayed there a learned potential proposed more. The lowest form at the site was taken, which needn't be the lowest in the cell. Where hops were searched, it then settled, step by step, into any lower minimum that it reaches with its electrons kept, either over less than 0.2 eV or, if that minimum is no hop away, by a way no higher than its lowest hop. Values are for the settled form unless they say otherwise. No search was made for single electrons on one or two W ions, which r²SCAN may not hold. Only forms with the H on metal were searched, and a hydroxyl beside trapped electrons may lie lower, as one did by 1.1 eV in r²SCAN in a cell of amorphous SnO₂. Further electrons count as the defect's if a metal within 4.2 Å of the H has a good share of them, so their trap may be a new bond beside it. Some starts at −1 moved metals, an O or the H by 1 to 3 Å to make room for one, and how fast such a form arises is unknown. The learned potential followed up only the first round of those starts, and only where that gave a new or lower form. A hop moves an O or H by over 1.5 Å to another site, or changes what an H is bonded to. It keeps any trapped electrons at every minimum and saddle on its way, and in r²SCAN has a barrier back of at least 0.15 eV. Its barrier is r²SCAN's highest saddle over the start, with no zero-point energy or correction for images. Where it has several, those within 0.1 eV of that one were tested too, and some lower ones, as where its prefactor is large. Its rate adds the waiting time over any of them that lengthens the wait by a quarter or more in some method. An untested one may still be the slowest. A rate is along that one way, and counts no time in any minimum but the start. A hop's end may fall further. A single hop may be undone, so these aren't the activation energies of diffusion. Climbing-image nudged elastic bands (NEBs) ran towards the likeliest neighbouring minima. A saddle was sought at each hump, and any that converged was relaxed down both sides, until saddles, or NEBs with no hump, joined the two ends, or a few rounds had run. The lowest hops found are given, with each sort of end in turn. Rates are from harmonic transition-state theory with quantum modes and no thermal expansion, times Skodje and Truhlar's tunnelling factor for a parabolic barrier. A prefactor is one saddle's rate divided by exp(−barrier/kT), so it includes the zero-point energy, which the barrier leaves out. Every method's rate has r²SCAN's prefactor, in which any other mode within 15 cm⁻¹ of zero counts as 15. The modes are the whole cell's, at the lower cutoff. Structures and charges are r²SCAN's. A metal counts as bonded to O and to H within 2.65 and 2.45 Å for In and 2.55 and 2.25 Å for W. A bond to O is broken or made if it passes that by 0.15 Å on both sides. Coordinates are in Å from the O, the vacant site, the H or the middle of two H.", "film's_making": "The film is modelled by 6 cubic and periodic cells of 156 atoms, with no surface and no hydrogen of their own. They're fully oxidised (In at +3, W at +6), so no cation dopes them, and they have no carriers. A learned potential cooled each from a melt, at 30 K/ps from 1,900 to 700 K, at no pressure. Its cations began mixed at random, and cells so small can't show whether they would separate. 1 more of this film's cells was dropped for beginning to crystallise. r²SCAN relaxed the cells to zero pressure, though a cube keeps a shear stress, mostly of 1 to 2 GPa, and aged them: it put a vacancy (neutral, and +2) or a proton at each O, or a hydride beside each metal atom, relaxed, undid that and relaxed again, and kept forms that were over 0.04 eV lower with no O–O or metal–metal bond. A wider search can still find lower ones. A sputtered or ALD film isn't made so, and its structure may differ.", "known_errors": "A random sample of defects was repeated, across some tens of amorphous oxides of In or Sn with various other cations. At the same structures, 55 r²SCAN barriers differed in VASP by 0.04 eV (root mean square; 5% of their mean). Against the RPA at the same structures, 227 barriers differed by 14% of their mean in r²SCAN, 8% in HSE06, 7% in DD-PBE0 and 18% in HISS (root mean squares). On average r²SCAN's were 7% lower, and HISS's 7% higher. The following tests are of the same methods in amorphous In–Ga–Zn oxides, and not in this film. At 34 sites r²SCAN's search was repeated with twice the effort and another seed. Of their 50 lowest barriers, 37 stayed within 0.05 eV. The rest moved by a median of 24%, and three several-fold, mostly as the defect began in another form. At the full cutoff and with opposite finite differences, 12 hops' r²SCAN prefactors moved by 0.08 of a decade (root mean square; 20%), but the harmonic approximation itself wasn't tested. Converged again in cells eight times as large, in r²SCAN at the lower cutoff, 61 barriers moved by 0.10 eV (root mean square; 12% of their mean), and most where the defect rearranges the film widely. Nine more had saddles whose filled level lay over r²SCAN's conduction edge or within 0.3 eV of it, and at least four of those ionised. Even with their electrons kept at the defect, the nine fell by 25% on average (17% in HSE06 at those structures), and two by over 75%.", "lab_check": "Nothing that this method gives for defects in this film has been checked against measurements. Against six measured amorphous oxides with Sn or Mg, HSE06's gaps were on average 31% too narrow, and HISS's and DD-PBE0's 12 and 15% off (root mean squares). What follows is of the same method in oxides of In, Ga and Zn alone. We found no measured barrier or rate that is known to be this defect's, so these values are unchecked. Models of films' anneals and transistors' drift that were built on like calculations have missed their tests against measurements.", "cell": {"atoms": "In56 W4 O96", "side_Å": 12.72, "film's_density_g/cm³": 7.04}, "site": "cell 6, site 119 (In2W), an O that was chosen at random, apart from its cell's others", "charges": [{"charge": "+1", "start": {"vacant_O_site_in_the_perfect_film": {"its_metals_(and_how_many_O_each_has)": "W at 1.89 Å (6 O), In at 2.31 Å (6 O), In at 2.32 Å (6 O)", "Bader_charge_e": -1.2, "electron's_potential_energy_over_the_mean_at_O_eV": -0.44}, "hydrogen_is": "H on metal", "hydrogen": [{"nearest_O_Å": 2.411, "its_metals": "W at 1.78 Å (5 O)", "Bader_charge_e": -0.42}]}, "search": "36 relaxations at neighbouring places, 20 NEBs and 30 saddles", "ionising": "It can give electrons to the conduction band, as it becomes a hydroxyl. In r²SCAN the lowest such way found has its top 1.18 eV over the start. That is only an upper bound, and has no rate, since the band lies well over its true edge at this k-point.", "hops": [{"hop": "the O about the H rearrange", "saddles_on_the_way": 1, "H_moves_Å": [0.4], "film's_change": {"furthest_move": "O by 1.66 Å", "move_over_0.5_Å": "3 O", "bonds_broken": "3 In–O", "bonds_made": "1 W–O"}, "saddle": {"its_unstable_mode_moves_most": "O", "hydrogen": [{"nearest_O_Å": 2.176, "Bader_charge_e": -0.32}], "moving_O's_metals": "In at 2.01 Å (6 O), In at 2.07 Å (6 O), In at 2.58 Å (6 O)", "atoms_within_3.5_Å_of_the_moving_O_xyz": "O 0.00 0.00 0.00; In 0.73 -0.59 -1.77; In -0.17 -0.36 2.03; H -1.89 1.15 0.10; In 1.30 2.22 -0.16; O 0.61 1.83 1.82; W -2.62 -0.06 -0.92; O -1.49 0.67 -2.31; O -1.97 -1.75 -1.13; O 1.55 -1.98 1.58; O 1.69 1.41 -2.14; In 3.07 -0.94 0.61; O -0.48 3.24 -0.57; O 0.60 -2.87 -1.58; O 2.83 -1.02 -1.54; O 3.21 1.27 0.29; O -1.91 0.59 2.85", "imaginary_wavenumber_cm⁻¹": 151}, "end": {"hydrogen_is": "H on metal", "hydrogen": [{"nearest_O_Å": 2.203, "Bader_charge_e": -0.36}]}, "end_over_the_start_eV": {"r²SCAN": 0.0, "HSE06": 0.18, "DD-PBE0": 0.16, "HISS": 0.39, "HSE06, relaxed": 0.17}, "barrier_eV": {"HSE06, relaxed": 0.6}, "barrier's_range_across_methods": {"eV": 0.24, "percent_of_their_mean": 40}, "zero-point_change_eV": -0.03, "rates": {"100 °C": {"prefactor_THz": 16.0, "log10_of_the_rate_per_second": {"r²SCAN": 6.6, "HSE06": 5.2, "DD-PBE0": 5.3, "HISS": 3.3, "HSE06, relaxed": 5.1}, "range_in_decades": 3.2, "H's_rate_over_D's": 0.9}, "250 °C": {"prefactor_THz": 15.0, "log10_of_the_rate_per_second": {"r²SCAN": 8.4, "HSE06": 7.5, "DD-PBE0": 7.5, "HISS": 6.1, "HSE06, relaxed": 7.4}, "range_in_decades": 2.3, "H's_rate_over_D's": 1.0}, "400 °C": {"prefactor_THz": 14.0, "log10_of_the_rate_per_second": {"r²SCAN": 9.5, "HSE06": 8.7, "DD-PBE0": 8.8, "HISS": 7.7, "HSE06, relaxed": 8.7}, "range_in_decades": 1.8, "H's_rate_over_D's": 1.0}}}, {"hop": "H moves among the metals", "saddles_on_the_way": 1, "H_moves_Å": [2.94], "film's_change": {"furthest_move": "O by 0.86 Å", "move_over_0.5_Å": "2 O", "bonds_broken": "1 In–O"}, "saddle": {"its_unstable_mode_moves_most": "H", "hydrogen": [{"nearest_O_Å": 2.405, "its_metals": "In at 1.84 Å (6 O)", "Bader_charge_e": -0.46}], "atoms_within_3.5_Å_of_the_moving_H_xyz": "H 0.00 0.00 0.00; In 0.97 0.78 1.36; O -1.11 -0.73 -2.00; W -1.57 0.95 -1.66; O -0.09 -1.07 2.36; In 0.03 -2.38 -1.04; O 2.21 1.35 -0.34; O -2.45 0.95 -0.11; O -0.03 1.78 -2.28; O -0.73 1.85 2.21; O 1.78 -1.46 -2.05; In 2.10 0.78 -2.28; O 1.00 -2.94 0.85; O 2.90 -0.88 1.12", "imaginary_wavenumber_cm⁻¹": 207}, "end": {"hydrogen_is": "H on metal", "hydrogen": [{"nearest_O_Å": 2.376, "its_metals": "In at 1.85 Å (6 O), In at 2.02 Å (5 O)", "Bader_charge_e": -0.4}]}, "end_over_the_start_eV": {"r²SCAN": 0.45, "HISS": 0.6, "HSE06, relaxed": 0.51}, "barrier_eV": {"HSE06": 0.8, "DD-PBE0": 0.8}, "barrier's_range_across_methods": {"eV": 0.18, "percent_of_their_mean": 23}, "zero-point_change_eV": -0.05, "rates": {"100 °C": {"prefactor_THz": 33.0, "log10_of_the_rate_per_second": {"r²SCAN": 3.5, "HSE06": 2.8, "DD-PBE0": 2.8, "HISS": 1.0, "HSE06, relaxed": 2.9}, "range_in_decades": 2.5, "H's_rate_over_D's": 1.6}, "250 °C": {"prefactor_THz": 26.0, "log10_of_the_rate_per_second": {"r²SCAN": 6.3, "HSE06": 5.7, "DD-PBE0": 5.7, "HISS": 4.5, "HSE06, relaxed": 5.8}, "range_in_decades": 1.8, "H's_rate_over_D's": 1.4}, "400 °C": {"prefactor_THz": 23.0, "log10_of_the_rate_per_second": {"r²SCAN": 7.8, "HSE06": 7.4, "DD-PBE0": 7.4, "HISS": 6.4, "HSE06, relaxed": 7.5}, "range_in_decades": 1.4, "H's_rate_over_D's": 1.3}}}, {"hop": "from H on metal to a hydroxyl", "saddles_on_the_way": 2, "H_moves_Å": [2.66], "film's_change": {"furthest_move": "O by 1.69 Å", "move_over_0.5_Å": "10 O, 2 In and 1 W", "bonds_broken": "7 In–O", "bonds_made": "8 In–O"}, "saddle": {"its_unstable_mode_moves_most": "H", "hydrogen": [{"nearest_O_Å": 1.163, "next_O_Å": 2.19, "between_those_O_Å": 2.63, "nearest_O's_metals": "In at 2.19 Å (6 O), W at 2.25 Å (5 O), In at 2.28 Å (6 O)", "Bader_charge_e": 0.2}], "atoms_within_3.5_Å_of_the_moving_H_xyz": "H 0.00 0.00 0.00; O -1.11 -0.06 -0.34; W 0.69 -0.41 -1.66; O 0.70 1.54 -1.38; In -1.21 0.09 1.84; O -0.49 2.11 1.48; O 1.01 0.00 2.43; O 1.18 -2.09 -1.17; O -0.74 -0.53 -2.81; In 1.65 2.23 1.52; In 2.72 -0.80 1.47; In -2.37 0.77 -2.04; O -1.99 -1.96 1.95; In -0.81 3.31 -0.18", "imaginary_wavenumber_cm⁻¹": 964}, "end": {"hydrogen_is": "a hydroxyl", "hydrogen": [{"nearest_O_Å": 0.981, "next_O_Å": 1.72, "between_those_O_Å": 2.6, "nearest_O's_metals": "In at 2.11 Å (6 O), In at 2.30 Å (6 O), W at 2.34 Å (5 O)", "Bader_charge_e": 0.58}], "trapped_electrons": {"of_the_highest_filled_level": "In with 4 O has 34% (and gains 0.86 e)"}}, "end_over_the_start_eV": {"r²SCAN": 0.1, "HSE06": -0.21, "DD-PBE0": -0.18, "HISS": -0.09, "HSE06, relaxed": -0.24}, "barrier's_range_across_methods": {"eV": 0.11, "percent_of_their_mean": 6}, "zero-point_change_eV": -0.03, "rates": {"100 °C": {"prefactor_THz": 130.0, "log10_of_the_rate_per_second": {"HSE06": -8.8, "DD-PBE0": -9.3, "HISS": -10.1, "HSE06, relaxed": -8.8}, "range_in_decades": 1.3, "H's_rate_over_D's": 2.1}, "250 °C": {"prefactor_THz": 88.0, "log10_of_the_rate_per_second": {"HSE06": -2.4, "DD-PBE0": -2.8, "HISS": -3.3, "HSE06, relaxed": -2.4}, "range_in_decades": 0.9, "H's_rate_over_D's": 1.6}, "400 °C": {"prefactor_THz": 76.0, "log10_of_the_rate_per_second": {"HSE06": 1.2, "DD-PBE0": 0.9, "HISS": 0.5, "HSE06, relaxed": 1.2}, "range_in_decades": 0.7, "H's_rate_over_D's": 1.5}}, "notes": ["At the saddle, in r²SCAN, the highest filled level lies over the conduction edge or within 0.3 eV of it, so in a larger cell the band may take its electrons.", "At the end, in r²SCAN, the highest filled level lies over the conduction edge or within 0.3 eV of it, so in a larger cell the band may take its electrons."]}]}], "note_on_the_runs": "A run of rough relaxations has up to four, with the time of all and the steps of the longest.", "run_times": ["rough r²SCAN relaxations of a search, in our DFT code, 9 runs (156 atoms): 601 to 1,755 s each on 4 vCPUs (AMD EPYC, Intel Xeon).", "rough r²SCAN bands, with their saddles and descents, in our DFT code, 20 runs (156 atoms): 167 to 5,535 s each on 4 vCPUs (AMD EPYC, Intel Xeon).", "r²SCAN saddle search and single point, in our DFT code, 4 runs (156 atoms): 370 to 2,060 s each on 8 vCPUs (AMD EPYC, Intel Xeon).", "single points in HSE06, DD-PBE0, HISS, with the search for lower states, in our DFT code, 6 runs (156 atoms): 45 to 151 s each on one H100.", "HSE06 saddle search and single point, in our DFT code, 3 runs (156 atoms): 31 to 45 s each on one H100.", "r²SCAN relaxation and single point, in our DFT code, 3 runs (156 atoms): 362 to 1,799 s each on 8 vCPUs (AMD EPYC, Intel Xeon).", "HSE06 relaxation and single point, in our DFT code, 3 runs (156 atoms): 24 to 30 s each on one H100.", "the whole cell's rough r²SCAN force constants, by finite differences, in our DFT code, 4 runs (156 atoms): 161 to 197 s each on one H100."]}